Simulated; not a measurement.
{"reaction": "WCl5 + SiH3OSiOSiH3 → W(SiCl(OSiH3)2)Cl4", "site": "SiH3OSiOSiH3 stands for a twofold Si, which is a silylene. The surface is silica.", "what": "Insertion. It breaks W–Cl, and makes W–Si and Si–Cl.", "about": "In area-selective deposition, unwanted growth often starts at a few sites or flaws of the surface that should stay bare. This is one first reaction at such a site, of a precursor, a fragment of one, an inhibitor, a co-reactant or a by-product. The second reactant is a small molecule that stands for one site of a surface, and its other groups only cap the bonds that would go on into the solid. It's free in the gas, so it lacks the solid's stiffness, crowding and neighbouring sites, and a cap that bends round and binds can set a value or a trend. Each molecule is taken as a monomer, though some dimerise, as many of Al's do. The entropies and rates are those of two free molecules, so they don't give a chance of sticking to a surface. The reaction was listed by rule, so the same pair may react faster in another way, and its molecules may never have been made. A complex may be held by a cap, and needn't be the lowest. Formulas show which atoms were joined at the start, and no multiple bonds.", "method": {"program": "PySCF 2.15.1, in Gaussian basis sets with density fitting. Elements beyond Kr have scalar-relativistic core potentials, and lighter ones no relativity.", "search": "The learned potential OrbMol-v2 searched each molecule's shapes, conformers and spins. It sought the path from random guesses with the bonds half made, and by drawing the free molecules together, and followed each saddle down on both sides. Isomers of one complex are taken to interconvert freely.", "structures": "The lowest few forms of each molecule and the lowest path's saddles were relaxed in ωB97X-D3(BJ), in def2-TZVP with def2-SVP on C and H. So were that path's intermediates, and the reactants' complex and the deepest one where the potential binds them by over 34 kJ/mol, in one whole spin. That functional also gave the harmonic vibrations (by finite differences), the dipoles, the Mayer bond orders and the Hirshfeld charges, whose free atoms are spherical, spin-restricted Hartree–Fock ones.", "energies": "Single points on those structures in def2-TZVPD, with no counterpoise correction. ωB97M-V is the main method, and each molecule has the spin that is lowest in it. Open shells are unrestricted, and so is a singlet saddle, pair's complex or molecule with a partly filled d shell, where ωB97X-D3(BJ) finds that lower. Those states were tested for stability only in that functional, from which the others start. The d⁰ molecules of Cr, Ru and Os were tested too, unless a doubt says otherwise, but are taken as open shells only where all four functionals prefer that by 8 kJ/mol or more, since exact exchange favours it. Other singlet molecules are restricted and untested. r²SCAN has no exact exchange, and usually puts barriers too low. Spin–orbit coupling is left out, but for the levels of free O, OH and halogen atoms, which are from separate first-order PBE0 runs in our DFT code.", "thermal_terms": "Ideal gases at 1 bar, of rigid rotors with unscaled harmonic vibrations, each in one conformer. The entropy of modes under about 100 cm⁻¹ is damped by Grimme's formula. All the methods share these terms.", "rates": "Transition-state theory from the free reactants over each saddle, with Eckart's tunnelling. That is in series with their meeting, as hard spheres 5 Å across, and with the products' parting, by detailed balance with such a meeting (or for a single product, with its falling apart at kT/h). They're forward rates, in the limit of high pressure, with any complex in a steady state. An error of 10 kJ/mol changes one eightfold at 300 °C. The shared entropies' error can be tenfold too, and isn't in the spread."}, "known_errors": ["Against measurements on small molecules, ωB97M-V missed three of our five marks. Its reaction enthalpies are off by 7 kJ/mol on average (8%) in 27 cases with no transition metal, which passed, and by 20 (24%) in 14 with one, which missed. Its 16 rates of abstraction are off threefold on average, which passed. Its 12 other rates are off twentyfold, and their changes between like cases by 106%, which missed. The worst are its only two of transition metals: Ti(NMe2)4 with NH3 is ten million times too slow, for no known reason, and Fe(CO)4 with H2, which changes spin, 20,000 times too fast. Its 20 activation energies are off by 7 kJ/mol (42%), which missed. In that order CCSD(T), which lacks that Ti case, is off by 6%, 16%, elevenfold, eightfold and 21%. Four more cases have no calculated rate. Nearly all the rates are of silanes and germanes, and none is of Mo, W, Ru, Rh or Ir, nor of an exchange between centres, a silylation, an addition to an oxo or a transfer of O.", "In 47 random cases with a rate, most of them small, a separate search from other random starts gave one over ten times higher in 1 (2%), by 300,000 times, and over ten times lower in 2.", "DFT refines only the potential's lowest saddle for a stage, unless that fails. ", "No site's model was checked against a measurement on a surface. So a small difference between two sites may be chance."], "molecules": {"WCl5": {"spin": "doublet", "reacting_bonds": ["W–Cl 2.30 Å, order 1.10"], "charges_e": ["W +0.51"], "dipole_D": 0.77, "symmetry_number": 6}, "SiH3OSiOSiH3": {"spin": "singlet", "dipole_D": 1.32, "symmetry_number": 2}, "W(SiCl(OSiH3)2)Cl4": {"spin": "doublet", "reacting_bonds": ["W–Si 2.49 Å, order 0.88", "Si–Cl 2.11 Å, order 0.93"], "charges_e": ["W +0.36", "Si +0.42"], "dipole_D": 2.09, "symmetry_number": 1}}, "the_parted_bond_in_the_product": "W–Cl 2.73 Å, order 0.34", "reaction_enthalpy_at_298_K_kJ_mol": {"ωB97M-V": -182.8, "PW6B95-D3(BJ)": -188.7, "PBE0-D3(BJ)": -195.6, "r²SCAN-D4": -187.9, "range": "12.8 kJ/mol, 7% of their mean size", "signs": "agree"}, "of_which_zero_point_kJ_mol": 9.0, "reaction_entropy_at_298_K_J_mol_K": -189.2, "ωB97M-V_reaction_free_energy_at_1_bar_kJ_mol": {"100 °C": -111.9, "200 °C": -92.8, "300 °C": -73.9, "400 °C": -55.1}, "paths": [{"whole_spin": "doublet", "tries": 220, "path": "The lowest found. A lower one may exist.", "stages": [{"no_barrier": "On the potential the free reactants can fall together into the product with no barrier. ωB97X-D3(BJ) single points at 27 places on that approach, from +4 to -231 kJ/mol over those molecules in their lowest spins, show none over 4 kJ/mol, though one between two of them wouldn't show, and that functional and basis tend to bind more than ωB97M-V does."}]}], "rates": {"no_saddle": "The methods enter only by the reaction's free energy, so their agreement says nothing of the rate's error.", "°C": [100, 200, 300, 400], "log10_rate_constant_cm3_per_molecule_and_s": {"hard spheres": [-9.6, -9.6, -9.5, -9.5]}, "ωB97M-V_log10_chance_per_collision": [0.0, 0.0, 0.0, 0.0], "ωB97M-V_limited_at_300_°C_by": "the reactants' meeting, so this is only a ceiling, and the need to line up can make the real rate far lower"}, "doubts": ["An open 5d shell has strong spin–orbit coupling, which is left out, and can move these energies by tens of kJ/mol.", "Some of these results are doubtful; see the notes after them."], "notes_on_the_results": {"doubts": ["In the product the new group has bent back and binds the metal again (W–Cl 2.73 Å, order 0.34), which lowers its enthalpy and entropy. A surface may not allow that, unless it's by a neighbouring group of the site itself.", "In the product the parted bond is only 0.43 Å longer than it was, so some of it remains, as a bridge or as in a σ complex."]}, "run_times": ["search over shapes, conformers and spins, with the learned potential OrbMol-v2, 3 runs (6 to 17 atoms): 28 to 87 s each on 4 vCPUs (AMD EPYC).", "ωB97X-D3(BJ) relaxations and vibrations, and single points in four functionals, in PySCF (6 atoms): 1,793 s on 16 vCPUs (AMD EPYC).", "ωB97X-D3(BJ) relaxations and vibrations, and single points in four functionals, in PySCF (11 atoms): 578 s on 8 vCPUs (AMD EPYC).", "ωB97X-D3(BJ) relaxations and vibrations, and single points in four functionals, in PySCF (17 atoms): 6,508 s on 32 vCPUs (Intel Xeon).", "search for a reaction's path, with the learned potential OrbMol-v2 (17 atoms): 1,142 s on 16 vCPUs (AMD EPYC).", "ωB97X-D3(BJ) single points along a path, in PySCF (17 atoms): 12,620 s on 32 vCPUs (Intel Xeon).", "ωB97X-D3(BJ) relaxation of a complex, its vibrations, and single points in four functionals, in PySCF (17 atoms): 8,137 s on 32 vCPUs (AMD EPYC)."]}